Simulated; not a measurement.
{"reaction": "HfH3Cl + AlH3 → HfH4 + AlH2Cl", "what": "Exchange of ligands in the gas: Cl on Hf changes places with H on the Al of AlH3.", "about": "One reaction of two uncharged molecules in the gas. The first is a precursor for atomic layer or chemical vapour deposition, a fragment of one or the product of its earlier exchanges, and the other a co-reactant, etchant, by-product or radical that it may meet. Such reactions run where doses overlap, and are only analogues of those on a surface. The reaction was listed by rule, so the same pair may react faster in another way, and its molecules may never have been made. Each is taken as a monomer, though some, such as BH3 and many of Al's, dimerise. Formulas show which atoms are joined, and no multiple bonds.", "method": {"program": "PySCF 2.15.1, in Gaussian basis sets with density fitting. Elements beyond Kr have scalar-relativistic core potentials, and lighter ones no relativity.", "search": "The learned potential OrbMol-v2 searched each molecule's shapes, conformers and spins. It sought the path from random guesses with the bonds half made, and by drawing the free molecules together, and followed each saddle down on both sides. Isomers of one complex are taken to interconvert freely.", "structures": "The lowest few forms of each molecule and the lowest path's saddles were relaxed in ωB97X-D3(BJ), in def2-TZVP with def2-SVP on C and H. So were that path's intermediates, and the reactants' complex and the deepest one where the potential binds them by over 34 kJ/mol, in one whole spin. That functional also gave the harmonic vibrations (by finite differences), the dipoles, the Mayer bond orders and the Hirshfeld charges, whose free atoms are spherical, spin-restricted Hartree–Fock ones.", "energies": "Single points on those structures in def2-TZVPD, with no counterpoise correction. ωB97M-V is the main method, and each molecule has the spin that is lowest in it. Open shells are unrestricted, and so is a singlet saddle, pair's complex or molecule with a partly filled d shell, where ωB97X-D3(BJ) finds that lower. Those states were tested for stability only in that functional, from which the others start. The d⁰ molecules of Cr, Ru and Os were tested too, unless a doubt says otherwise, but are taken as open shells only where all four functionals prefer that by 8 kJ/mol or more, since exact exchange favours it. Other singlet molecules are restricted and untested. r²SCAN has no exact exchange, and usually puts barriers too low. Spin–orbit coupling is left out, but for the levels of free O, OH and halogen atoms, which are from separate first-order PBE0 runs in our DFT code.", "CCSD(T)": "On restricted Hartree–Fock orbitals with a frozen core, in def2-TZVPP, plus MP2's change on going to def2-QZVPP. It isn't extrapolated to a complete basis. Transition metals' outer s and p shells, and the d shells of Ga to Br and In to I, are correlated in these valence bases with no counterpoise correction, which overbinds their saddles and complexes (by up to 26 kJ/mol, or 39%, in a few tests in MP2).", "thermal_terms": "Ideal gases at 1 bar, of rigid rotors with unscaled harmonic vibrations, each in one conformer. The entropy of modes under about 100 cm⁻¹ is damped by Grimme's formula. All the methods share these terms.", "rates": "Transition-state theory from the free reactants over each saddle, with Eckart's tunnelling. That is in series with their meeting, as hard spheres 5 Å across, and with the products' parting, by detailed balance with such a meeting (or for a single product, with its falling apart at kT/h). They're forward rates, in the limit of high pressure, with any complex in a steady state. An error of 10 kJ/mol changes one eightfold at 300 °C. The shared entropies' error can be tenfold too, and isn't in the spread."}, "known_errors": ["Against measurements on small molecules, ωB97M-V missed three of our five marks. Its reaction enthalpies are off by 7 kJ/mol on average (8%) in 27 cases with no transition metal, which passed, and by 20 (24%) in 14 with one, which missed. Its 16 rates of abstraction are off threefold on average, which passed. Its 12 other rates are off twentyfold, and their changes between like cases by 106%, which missed. The worst are its only two of transition metals: Ti(NMe2)4 with NH3 is ten million times too slow, for no known reason, and Fe(CO)4 with H2, which changes spin, 20,000 times too fast. Its 20 activation energies are off by 7 kJ/mol (42%), which missed. In that order CCSD(T), which lacks that Ti case, is off by 6%, 16%, elevenfold, eightfold and 21%. Four more cases have no calculated rate. Nearly all the rates are of silanes and germanes, and none is of Mo, W, Ru, Rh or Ir, nor of an exchange between centres, a silylation, an addition to an oxo or a transfer of O.", "In 47 random cases with a rate, most of them small, a separate search from other random starts gave one over ten times higher in 1 (2%), by 300,000 times, and over ten times lower in 2.", "DFT refines only the potential's lowest saddle for a stage, unless that fails. "], "molecules": {"HfH3Cl": {"spin": "singlet", "reacting_bonds": ["Hf–Cl 2.32 Å, order 1.15"], "charges_e": ["Hf +0.72"], "dipole_D": 0.52, "symmetry_number": 3}, "AlH3": {"spin": "singlet", "reacting_bonds": ["Al–H 1.59 Å, order 0.95"], "charges_e": ["Al +0.49"], "dipole_D": 0.0, "symmetry_number": 6}, "HfH4": {"spin": "singlet", "reacting_bonds": ["Hf–H 1.85 Å, order 0.96"], "charges_e": ["Hf +0.76"], "dipole_D": 0.01, "symmetry_number": 12}, "AlH2Cl": {"spin": "singlet", "reacting_bonds": ["Al–Cl 2.10 Å, order 1.18"], "charges_e": ["Al +0.52"], "dipole_D": 1.3, "symmetry_number": 2}}, "reaction_enthalpy_at_298_K_kJ_mol": {"ωB97M-V": 59.3, "PW6B95-D3(BJ)": 62.2, "PBE0-D3(BJ)": 61.5, "r²SCAN-D4": 62.8, "CCSD(T)": 64.4, "range": "5.1 kJ/mol, 8% of their mean size", "signs": "agree"}, "of_which_zero_point_kJ_mol": -0.1, "reaction_entropy_at_298_K_J_mol_K": -1.5, "ωB97M-V_reaction_free_energy_at_1_bar_kJ_mol": {"100 °C": 59.9, "200 °C": 60.1, "300 °C": 60.2, "400 °C": 60.4}, "paths": [{"whole_spin": "singlet", "tries": 64, "path": "The lowest found. A lower one may exist.", "stages": [{"no_barrier": "On the potential the free reactants can fall together into the products' complex with no barrier. ωB97X-D3(BJ) single points at 20 places on that approach, from +0 to -114 kJ/mol over those molecules in their lowest spins, show none over 4 kJ/mol, though one between two of them wouldn't show, and that functional and basis tend to bind more than ωB97M-V does."}], "lowest_complexes_found": [{"what": "the reactants' complex", "enthalpy_over_the_free_reactants_at_298_K_kJ_mol": {"ωB97M-V": -173.0, "PW6B95-D3(BJ)": -190.7, "PBE0-D3(BJ)": -191.1, "r²SCAN-D4": -191.0, "range": "18.1 kJ/mol, 10% of their mean size", "signs": "agree"}, "entropy_at_298_K_J_mol_K": -146.2, "parting": ["Hf–Cl 2.34 Å, order 1.12", "Al–H 1.67 Å, order 0.58"], "forming": ["Hf–H 2.09 Å, order 0.37", "Al–Cl 4.40 Å, order 0.00"], "other_bonds_between_the_two": ["Hf–Al 2.64 Å, order 0.54", "Hf–H 2.11 Å, order 0.34", "H–Al 1.67 Å, order 0.61"], "charge_on_the_first_reactants_atoms_e": -0.11}]}], "rates": {"no_saddle": "The methods enter only by the reaction's free energy, so their agreement says nothing of the rate's error.", "°C": [100, 200, 300, 400], "log10_rate_constant_cm3_per_molecule_and_s": {"ωB97M-V": [-17.9, -16.1, -14.9, -14.1], "PW6B95-D3(BJ)": [-18.3, -16.4, -15.2, -14.3], "PBE0-D3(BJ)": [-18.2, -16.3, -15.1, -14.2], "r²SCAN-D4": [-18.4, -16.5, -15.2, -14.3], "CCSD(T)": [-18.6, -16.6, -15.4, -14.4], "range": [0.7, 0.5, 0.5, 0.3]}, "ωB97M-V_log10_chance_per_collision": [-8.5, -6.8, -5.6, -4.8], "ωB97M-V_limited_at_300_°C_by": "the products' parting, so this is only a ceiling, and the need to line up can make the real rate far lower"}, "doubts": ["Some of these results are doubtful; see the notes after them."], "notes_on_the_results": {"doubts": ["At 100 °C and 1 bar a complex's free energy in ωB97M-V is 118 kJ/mol under both the free reactants' and the products'. So once collisions have cooled it the pair can be held there, and the products may come far more slowly than this rate, which counts only free reactants."]}, "run_times": ["search over shapes, conformers and spins, with the learned potential OrbMol-v2, 4 runs (4 to 5 atoms): 13 to 21 s each on 4 vCPUs (AMD EPYC, Intel Xeon).", "ωB97X-D3(BJ) relaxations and vibrations, and single points in four functionals, in PySCF, 4 runs (4 to 5 atoms): 15 to 71 s each on 4 vCPUs (AMD EPYC).", "search for a reaction's path, with the learned potential OrbMol-v2 (9 atoms): 193 s on 16 vCPUs (AMD EPYC).", "ωB97X-D3(BJ) single points along a path, in PySCF (9 atoms): 99 s on 8 vCPUs (AMD EPYC).", "ωB97X-D3(BJ) relaxation of a complex, its vibrations, and single points in four functionals, in PySCF (9 atoms): 183 s on 8 vCPUs (AMD EPYC).", "CCSD(T) in a triple-zeta basis, and MP2 in that and a quadruple-zeta one, in PySCF, 4 runs (4 to 5 atoms): 7 to 83 s each on 4 vCPUs (AMD EPYC, Intel Xeon)."]}